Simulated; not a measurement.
{"material": "Pnma Ca₂SiO₄(010) on R-3 MnTiO₃(01-12)", "family": "junctions of semiconductors and insulators", "design": {"substrate": "MnTiO3", "film": "Ca2SiO4", "fit": 1}, "method": "One abrupt interface between two stoichiometric slabs in vacuum, at 0 K, with the film strained to the substrate. Indices are on the axes of each space group's standard setting. Each crystal was relaxed beforehand in r²SCAN+rVV10 in VASP. The learned potential PET-MAD ranked its faces and endings, and with D3 chose the arrangement, and but for magnetic metals and some other magnets set the film's thinning and inner displacements and each slab's far face, which DFT holds as they are. r²SCAN+rVV10 in our DFT code (PAW, 480 eV, dipole correction) relaxed up to 6 Å on each side of the interface, and the same atoms of each slab alone, for up to three pairs of endings. The values are those of the pair with the highest work of separation less the cost of its two cuts, which is the potential's less what the bare slabs gain in DFT. Band edges are those of the unstrained bulk crystals in HSE06, plus any spin–orbit shift from r²SCAN in VASP, lined up by the atoms' potentials in each slab's middle, and followed to the interface along any field there.", "check_against_measurements": {"summary": "The valence offsets were compared with published measurements on 103 pairs, whatever face was measured, and the conduction offsets on 40, many of them derived from measured gaps. They were 0.91 and 0.93 eV off (root mean square). Half of the valence offsets were within 0.38 eV, but 19 missed by over 1 eV, and the worst by 3.9 eV. Sorted afterwards, those with a face that is said to be made neutral by a partly filled plane, or with a warning of a field, did no better than predicting no change, and those with a gap of over 6 eV were about 1.2 eV off. The work and the dipole are unchecked. About a fifth of the library was added after this comparison: most of its magnets, ordered alloys and semimetals, every crystal of over 24 atoms, and those with Pr, Nd or a noble gas.", "properties": {"valence offset": {"bar": "missed, with a mean error in a change of 0.92 eV, against a bar of 0.35 and 1.76 for predicting no change", "least_change_taken_as_resolved": "0.95 eV"}, "conduction offset": {"bar": "missed, with a mean error in a change of 0.70 eV, against a bar of 0.35 and 1.42 for predicting no change", "least_change_taken_as_resolved": "0.95 eV"}}}, "known_limit": "Our DFT code often warns that a k-mesh, which is shifted off Γ, lacks the crystal's symmetry. For 107 bulk crystals with that warning, the HSE06 gaps were within 0.1 eV of VASP's. Its effect on the slabs is untested.", "warnings": ["HSE06 can miss a magnet's gap by over 1 eV. It makes those of iron(III)'s and chromium(III)'s oxides too wide, and those of manganese(II)'s compounds too narrow.", "Only those faces of Ca₂SiO₄ that have small cells were tried, so it may have one of lower energy.", "Nothing tests how far the two crystals would react in time, or whether this interface could be grown. Other faces, endings or oxygen contents can give very different values."], "caution": "Some of these results are doubtful; see the notes after them.", "substrate": {"formula": "MnTiO3", "space_group": "R-3", "lattice_lengths_A": [5.113, 5.113, 14.144], "face": "(01-12)", "cells_in_the_ending": 1, "outer_planes_before_relaxing": "O₂, MnTi at 0.4 Å, O₂ at 1.2 Å, MnTiO at 2.1 Å", "on_the_relaxed_bare_face": "each element's outermost atom lies at a depth of 0.0 Å for O, 0.4 Å for Mn and 0.6 Å for Ti", "space_group_note": "The group is that without the spins. The cell was relaxed in a magnetic order of lower symmetry.", "hse06_gap_eV": 3.36, "r2scan_rvv10_gap_without_spin_orbit_coupling_eV": 1.86, "spin_orbit_coupling_included": false, "bare_ionisation_energy_eV": 6.0, "bare_electron_affinity_eV": 2.64}, "film": {"formula": "Ca2SiO4", "space_group": "Pnma", "lattice_lengths_A": [11.174, 6.745, 5.072], "face": "(010)", "cells_in_the_ending": 1, "outer_planes_before_relaxing": "Ca, O₂ at 0.4 Å, Ca₂Si₂O₄ at 1.7 Å (the cut goes through a plane of Ca₂, and leaves it partly filled, with Ca)", "on_the_relaxed_bare_face": "each element's outermost atom lies at a depth of 0.0 Å for Ca, 0.0 Å for O and 1.4 Å for Si", "note": "The lattice lengths are the unstrained crystal's, and the bare levels the strained film's.", "hse06_gap_eV": 5.93, "r2scan_rvv10_gap_without_spin_orbit_coupling_eV": 4.7, "spin_orbit_coupling_included": false, "bare_ionisation_energy_eV": 6.4, "bare_electron_affinity_eV": 0.47}, "fit": "1 cell of Ca₂SiO₄(010) on 2 of MnTiO₃(01-12), with [001] along [2-1-10], in 56.9 Å² and 184 atoms; the film is strained by +0.8% and −0.4% in the plane and −0.1% along its normal", "values": {"valence_offset_eV": -1.57, "conduction_offset_eV": 1.01, "work_of_separation_J_per_m2": 1.54, "shortest_distance_across_A": 1.9, "interface_dipole_eV": -1.17, "alignment": "straddling (type I), with the lower conduction edge in MnTiO₃ and the higher valence edge in MnTiO₃"}, "standard_errors": {}, "definitions": {"valence_offset_eV": "The film's valence edge less the substrate's.", "conduction_offset_eV": "The film's conduction edge less the substrate's.", "work_of_separation_J_per_m2": "The energy to part the interface into two relaxed slabs, with the film still strained.", "shortest_distance_across_A": "The shortest distance between an atom of the substrate and one of the film.", "interface_dipole_eV": "How far joining raises the film's levels against the substrate's, from where a common vacuum level puts them."}, "search": ["the learned potential PET-MAD, with D3's dispersion, relaxed 32 placings, and has a work of separation of 1.57 J/m² for this one", "MnTiO₃ ends, before relaxing and in one cell of its face, in O₂, MnTi at 0.4 Å, O₂ at 1.2 Å, MnTiO at 2.1 Å", "Ca₂SiO₄ ends, before relaxing and in one cell of its face, in Ca, O₂ at 0.4 Å, Ca₂Si₂O₄ at 1.7 Å (the cut goes through a plane of Ca₂, and leaves it partly filled, with Ca)", "the potential has no spin, and was given Mg in place of Mn"], "other_endings": [], "bonding": "shortest distance across 1.90 Å (O–Ti, the film's atom first); contacts within 1.17 times their covalent radii and 0.7 Å of both atoms' shortest: O–Ti 3.5 per nm² at 1.90–2.10 Å, Ca–O 7.0 per nm² at 2.14–2.63 Å", "magnetism": ["bulk MnTiO₃ is antiferromagnetic, with 4.4 µB on Mn, which came lowest from 8 collinear starts in VASP's r²SCAN before it was relaxed, though another nearly ties with it; longer and non-collinear orders weren't tried, and the real crystal's may differ", "in our DFT code's spheres, which differ from VASP's, its magnetic atoms nearest the interface have 3.8 to 4.0 µB on Mn, against 3.9 µB on Mn at the bare face; inside the slab they have 4.0 µB on Mn", "MnTiO₃'s cells are counted as magnetic ones, and its slab's moments needn't cancel", "with spins started as in the bulk, the joined cell has 0.0 µB, and its parts 0.0"], "moments_of_the_structures_atoms_bohr_magnetons": [0.01, -0.01, -3.88, -0.08, 0.01, 0.01, -0.02, 3.96, 0.0, -0.02, -0.0, 0.0, -3.93, -0.02, 0.0, -0.0, 0.01, 4.03, -0.0, 0.0, -0.0, 0.0, -4.04, -0.02, 0.0, -0.0, 0.01, 4.04, -0.0, 0.0, -0.0, 0.0, -4.02, -0.02, 0.0, -0.0, 0.01, 4.03, -0.01, 0.0, 0.02, 0.0, -3.99, 0.01, 0.01, 0.0, 0.07, 3.8, 0.02, 0.02, 0.01, -0.01, -3.88, -0.08, 0.01, 0.01, -0.02, 3.96, 0.0, -0.02, -0.0, 0.0, -3.93, -0.02, 0.0, -0.0, 0.01, 4.03, -0.0, 0.0, -0.0, 0.0, -4.04, -0.02, 0.0, -0.0, 0.01, 4.04, -0.0, 0.0, -0.01, 0.0, -4.03, -0.01, 0.0, -0.0, 0.01, 3.99, -0.01, 0.0, 0.01, 0.01, -3.96, 0.01, -0.01, -0.01, 0.06, 4.01, 0.01, -0.01, 0.0, -0.0, 0.0, 0.0, -0.0, 0.0, 0.0, 0.0, -0.0, -0.0, 0.0, 0.0, 0.0, 0.0, 0.0, -0.0, -0.0, -0.0, -0.0, 0.0, -0.0, -0.0, -0.0, -0.0, 0.0, 0.0, 0.0, -0.0, -0.0, -0.0, -0.0, -0.0, 0.0, 0.0, -0.0, 0.0, 0.0, 0.0, 0.0, 0.0, 0.0, 0.0, -0.0, -0.0, -0.0, 0.0, -0.0, 0.0, -0.0, 0.0, 0.0, 0.0, 0.0, 0.0, 0.0, 0.0, 0.0, -0.0, 0.0, 0.0, 0.0, 0.0, -0.0, 0.0, 0.0, 0.0, 0.0, 0.0, 0.0, 0.0, -0.0, 0.0, 0.0, 0.0, -0.0, 0.0, 0.0, 0.01, 0.0, 0.0, 0.0, 0.0, 0.0, 0.0], "structure": {"cell_A": [[5.113, 0.0, 0.0], [0.0, 11.125, 0.0], [0.0, 0.0, 51.2]], "symbols": "O O Mn Ti O O Ti Mn O O O O Mn Ti O O Ti Mn O O O O Mn Ti O O Ti Mn O O O O Mn Ti O O Ti Mn O O O O Mn Ti O O Ti Mn O O O O Mn Ti O O Ti Mn O O O O Mn Ti O O Ti Mn O O O O Mn Ti O O Ti Mn O O O O Mn Ti O O Ti Mn O O O O Mn Ti O O Ti Mn O O Ca O O Ca Ca Si Si O O O O O O Ca Ca O O Ca Ca Si Si O O O O O O Ca Ca O O Ca Ca Si Si O O O O O O Ca Ca O O Ca Ca Si Si O O O O O O Ca Ca O O Ca Ca Si Si O O O O O O Ca Ca O O Ca Ca Si Si O O O O O O Ca", "substrate_atoms": 100, "positions_from_the_learned_potential_A": [[4.37, 4.11, 6.65], [3.49, 1.23, 6.74], [2.69, 3.13, 7.06], [4.89, 0.19, 7.16], [1.07, 1.78, 7.6], [1.59, 4.75, 7.74], [2.42, 0.68, 8.46], [0.05, 3.32, 8.48], [4.23, 5.51, 8.86], [3.27, 2.63, 8.95], [1.83, 0.79, 10.22], [0.87, 3.55, 10.34], [5.11, 11.11, 10.68], [2.56, 2.76, 10.64], [3.56, 4.17, 11.33], [4.11, 1.63, 11.44], [0.0, 3.06, 12.16], [2.56, 0.21, 12.2], [1.68, 2.26, 12.44], [0.68, 4.98, 12.61], [4.43, 3.17, 13.91], [3.43, 0.33, 14.08], [2.56, 2.38, 14.33], [0.0, 5.09, 14.37], [1.0, 0.96, 15.08], [1.56, 3.98, 15.2], [2.56, 5.41, 15.91], [0.0, 2.56, 15.95], [4.24, 4.61, 16.2], [3.24, 1.76, 16.37], [1.88, 5.52, 17.66], [0.88, 2.68, 17.83], [0.0, 4.72, 18.08], [2.56, 1.88, 18.12], [3.55, 3.33, 18.77], [4.12, 0.74, 18.89], [0.0, 2.17, 19.57], [2.55, 4.95, 19.62], [1.68, 1.37, 19.91], [0.69, 4.15, 20.06], [4.34, 2.33, 21.23], [3.4, 5.1, 21.47], [2.57, 1.44, 21.73], [0.01, 4.25, 21.8], [1.06, 0.12, 22.5], [1.48, 3.04, 22.63], [2.6, 4.81, 23.25], [5.09, 1.72, 22.94], [4.08, 3.63, 23.45], [3.49, 0.8, 23.59], [4.37, 9.67, 6.65], [3.49, 6.79, 6.74], [2.69, 8.69, 7.06], [4.89, 5.76, 7.16], [1.07, 7.35, 7.6], [1.59, 10.31, 7.74], [2.42, 6.25, 8.46], [0.05, 8.88, 8.48], [4.23, 11.07, 8.86], [3.27, 8.2, 8.95], [1.83, 6.36, 10.22], [0.87, 9.11, 10.34], [5.11, 5.55, 10.68], [2.56, 8.32, 10.64], [3.56, 9.73, 11.33], [4.11, 7.19, 11.44], [0.0, 8.62, 12.16], [2.56, 5.78, 12.2], [1.68, 7.82, 12.44], [0.68, 10.54, 12.61], [4.43, 8.74, 13.91], [3.43, 5.89, 14.08], [2.56, 7.94, 14.33], [0.0, 10.65, 14.37], [1.0, 6.52, 15.08], [1.56, 9.54, 15.2], [2.56, 10.97, 15.91], [0.0, 8.13, 15.95], [4.24, 10.17, 16.2], [3.24, 7.33, 16.37], [1.88, 11.09, 17.66], [0.88, 8.24, 17.83], [0.0, 10.29, 18.08], [2.56, 7.44, 18.12], [3.56, 8.87, 18.79], [4.12, 6.3, 18.91], [5.11, 7.73, 19.62], [2.56, 10.48, 19.61], [1.69, 6.94, 19.92], [0.71, 9.67, 20.04], [4.42, 7.84, 21.33], [3.47, 10.56, 21.42], [2.54, 7.18, 21.73], [0.04, 9.82, 21.79], [0.98, 5.72, 22.51], [1.54, 8.67, 22.66], [2.68, 10.15, 23.37], [5.06, 7.37, 23.27], [4.19, 9.21, 23.52], [3.39, 6.31, 23.86], [0.1, 8.65, 44.55], [4.95, 11.05, 44.06], [3.97, 6.63, 44.52], [0.19, 4.96, 43.18], [2.92, 10.71, 42.78], [3.16, 7.11, 43.19], [0.12, 1.28, 43.11], [4.62, 2.79, 43.41], [3.76, 8.62, 42.95], [1.52, 7.2, 43.29], [1.71, 1.41, 42.91], [3.76, 6.22, 41.94], [4.4, 0.87, 41.71], [2.97, 2.71, 41.67], [0.28, 8.01, 41.39], [1.74, 9.86, 41.06], [1.29, 4.49, 41.14], [0.31, 0.19, 39.79], [2.91, 5.66, 39.76], [2.48, 9.17, 39.77], [0.7, 3.67, 39.83], [1.42, 2.19, 39.85], [1.83, 7.65, 39.75], [4.1, 9.13, 39.8], [4.18, 3.64, 39.81], [1.35, 4.39, 38.49], [1.83, 9.95, 38.49], [0.32, 8.14, 38.12], [2.87, 2.58, 38.12], [4.39, 0.76, 37.75], [3.91, 6.32, 37.75], [0.37, 5.01, 36.43], [2.82, 10.57, 36.43], [3.24, 7.05, 36.43], [5.06, 1.49, 36.43], [4.39, 3.0, 36.43], [3.91, 8.56, 36.43], [1.61, 7.1, 36.43], [1.57, 1.54, 36.43], [3.91, 6.32, 35.11], [4.39, 0.76, 35.12], [2.87, 2.58, 34.75], [0.32, 8.14, 34.75], [1.84, 9.95, 34.38], [1.35, 4.39, 34.38], [0.26, 0.14, 33.06], [2.92, 5.7, 33.06], [2.5, 9.22, 33.06], [0.68, 3.66, 33.07], [1.35, 2.15, 33.06], [1.83, 7.71, 33.06], [4.13, 9.17, 33.06], [4.17, 3.61, 33.06], [1.35, 4.39, 31.75], [1.83, 9.95, 31.75], [0.32, 8.14, 31.38], [2.87, 2.58, 31.38], [4.39, 0.76, 31.01], [3.91, 6.32, 31.01], [0.37, 5.03, 29.72], [2.83, 10.55, 29.69], [3.24, 7.05, 29.7], [5.04, 1.52, 29.71], [4.38, 3.04, 29.72], [3.91, 8.55, 29.69], [1.62, 7.08, 29.7], [1.55, 1.57, 29.68], [3.89, 6.28, 28.4], [4.33, 0.83, 28.4], [2.86, 2.67, 28.06], [0.31, 8.03, 27.93], [1.73, 9.92, 27.74], [1.37, 4.44, 27.63], [0.26, 11.12, 26.53], [2.94, 5.81, 26.34], [2.52, 9.23, 26.44], [0.7, 3.71, 26.33], [1.21, 2.13, 26.34], [1.88, 7.74, 26.3], [4.1, 9.28, 26.61], [4.19, 3.7, 26.35], [1.56, 4.39, 25.06], [2.03, 10.2, 25.18], [2.84, 2.4, 24.86]], "relaxed_positions_A": [[4.37, 4.11, 6.65], [3.49, 1.23, 6.74], [2.69, 3.13, 7.06], [4.89, 0.19, 7.16], [1.07, 1.78, 7.6], [1.59, 4.75, 7.74], [2.42, 0.68, 8.46], [0.05, 3.32, 8.48], [4.23, 5.51, 8.86], [3.27, 2.63, 8.95], [1.83, 0.79, 10.22], [0.87, 3.55, 10.34], [5.11, 11.11, 10.68], [2.56, 2.76, 10.64], [3.56, 4.17, 11.33], [4.11, 1.63, 11.44], [0.0, 3.06, 12.16], [2.56, 0.21, 12.2], [1.68, 2.26, 12.44], [0.68, 4.98, 12.61], [4.43, 3.17, 13.91], [3.43, 0.33, 14.08], [2.56, 2.38, 14.33], [0.0, 5.09, 14.37], [1.0, 0.96, 15.08], [1.56, 3.98, 15.2], [2.56, 5.41, 15.91], [0.0, 2.56, 15.95], [4.24, 4.61, 16.2], [3.24, 1.76, 16.37], [1.88, 5.52, 17.66], [0.88, 2.68, 17.83], [0.0, 4.72, 18.08], [2.56, 1.88, 18.12], [3.54, 3.32, 18.8], [4.12, 0.77, 18.91], [0.01, 2.2, 19.6], [2.54, 4.91, 19.69], [1.67, 1.39, 19.93], [0.66, 4.12, 20.13], [4.38, 2.33, 21.3], [3.4, 5.12, 21.56], [2.57, 1.49, 21.77], [-0.03, 4.23, 21.9], [1.08, 0.06, 22.56], [1.5, 3.06, 22.73], [2.57, 4.84, 23.35], [5.14, 1.68, 23.1], [4.06, 3.68, 23.51], [3.51, 0.77, 23.73], [4.37, 9.67, 6.65], [3.49, 6.79, 6.74], [2.69, 8.69, 7.06], [4.89, 5.76, 7.16], [1.07, 7.35, 7.6], [1.59, 10.31, 7.74], [2.42, 6.25, 8.46], [0.05, 8.88, 8.48], [4.23, 11.07, 8.86], [3.27, 8.2, 8.95], [1.83, 6.36, 10.22], [0.87, 9.11, 10.34], [5.11, 5.55, 10.68], [2.56, 8.32, 10.64], [3.56, 9.73, 11.33], [4.11, 7.19, 11.44], [0.0, 8.62, 12.16], [2.56, 5.78, 12.2], [1.68, 7.82, 12.44], [0.68, 10.54, 12.61], [4.43, 8.74, 13.91], [3.43, 5.89, 14.08], [2.56, 7.94, 14.33], [0.0, 10.65, 14.37], [1.0, 6.52, 15.08], [1.56, 9.54, 15.2], [2.56, 10.97, 15.91], [0.0, 8.13, 15.95], [4.24, 10.17, 16.2], [3.24, 7.33, 16.37], [1.88, 11.09, 17.66], [0.88, 8.24, 17.83], [0.0, 10.29, 18.08], [2.56, 7.44, 18.12], [3.56, 8.86, 18.82], [4.12, 6.33, 18.93], [5.11, 7.75, 19.63], [2.56, 10.46, 19.68], [1.68, 6.95, 19.92], [0.71, 9.65, 20.11], [4.46, 7.84, 21.38], [3.49, 10.53, 21.51], [2.55, 7.21, 21.75], [0.04, 9.76, 21.87], [0.96, 5.71, 22.58], [1.56, 8.65, 22.75], [2.67, 10.13, 23.46], [5.06, 7.33, 23.46], [4.22, 9.2, 23.6], [3.39, 6.29, 24.06], [0.1, 8.65, 44.59], [4.95, 11.05, 44.1], [3.96, 6.63, 44.56], [0.18, 4.96, 43.22], [2.91, 10.71, 42.82], [3.15, 7.11, 43.24], [0.11, 1.29, 43.16], [4.62, 2.79, 43.46], [3.75, 8.63, 42.99], [1.52, 7.2, 43.33], [1.7, 1.41, 42.95], [3.76, 6.22, 41.98], [4.39, 0.87, 41.75], [2.96, 2.71, 41.71], [0.27, 8.01, 41.44], [1.73, 9.86, 41.1], [1.28, 4.49, 41.18], [0.3, 0.2, 39.83], [2.9, 5.66, 39.8], [2.47, 9.17, 39.81], [0.69, 3.67, 39.87], [1.41, 2.19, 39.9], [1.82, 7.65, 39.79], [4.1, 9.13, 39.84], [4.18, 3.64, 39.85], [1.34, 4.39, 38.53], [1.83, 9.95, 38.53], [0.31, 8.14, 38.16], [2.86, 2.58, 38.16], [4.38, 0.76, 37.79], [3.9, 6.33, 37.79], [0.36, 5.01, 36.47], [2.81, 10.57, 36.47], [3.23, 7.05, 36.47], [5.05, 1.49, 36.47], [4.38, 3.0, 36.47], [3.9, 8.57, 36.47], [1.6, 7.1, 36.47], [1.57, 1.54, 36.48], [3.9, 6.33, 35.16], [4.39, 0.76, 35.16], [2.86, 2.58, 34.79], [0.31, 8.14, 34.79], [1.83, 9.95, 34.42], [1.34, 4.39, 34.42], [0.26, 0.14, 33.11], [2.91, 5.71, 33.11], [2.49, 9.22, 33.11], [0.68, 3.66, 33.11], [1.35, 2.15, 33.11], [1.82, 7.71, 33.11], [4.12, 9.17, 33.1], [4.16, 3.62, 33.11], [1.34, 4.39, 31.79], [1.83, 9.95, 31.79], [0.31, 8.14, 31.42], [2.86, 2.58, 31.42], [4.38, 0.76, 31.05], [3.9, 6.33, 31.05], [0.36, 5.04, 29.77], [2.81, 10.55, 29.73], [3.23, 7.06, 29.74], [5.03, 1.52, 29.75], [4.37, 3.04, 29.76], [3.91, 8.56, 29.73], [1.61, 7.09, 29.74], [1.55, 1.57, 29.72], [3.89, 6.29, 28.45], [4.33, 0.82, 28.43], [2.85, 2.66, 28.11], [0.29, 8.04, 27.97], [1.71, 9.92, 27.78], [1.36, 4.44, 27.69], [0.23, 11.13, 26.55], [2.93, 5.81, 26.42], [2.49, 9.22, 26.5], [0.68, 3.71, 26.39], [1.22, 2.14, 26.4], [1.86, 7.74, 26.35], [4.09, 9.27, 26.64], [4.18, 3.69, 26.4], [1.53, 4.4, 25.12], [2.0, 10.18, 25.23], [2.83, 2.42, 24.9]], "largest_force_eV_per_A": 0.05}, "notes_on_the_results": {"warnings": ["Ca₂SiO₄'s bare levels, and so the dipole, are those of its partly filled plane, and may be far from a real surface's. So may the line-up, where the crystals hardly bond."]}, "run_times": ["structure search with the learned potential PET-MAD and D3 (184 atoms): 404 s on 16 vCPUs (AMD EPYC).", "r²SCAN+rVV10 potentials and edges of a bulk crystal in our DFT code, 2 runs (10 to 28 atoms): 14 to 15 s each on 16 vCPUs (AMD EPYC).", "HSE06 band edges of a bulk crystal in our DFT code (10 atoms): 20 s on 16 vCPUs (AMD EPYC).", "HSE06 band edges of a bulk crystal in our DFT code (28 atoms): 21 s on 60 vCPUs (AMD EPYC).", "r²SCAN+rVV10 relaxation of a slab in our DFT code, 3 runs (84 to 184 atoms): 104 to 1,583 s each on 16 vCPUs (Intel Xeon).", "r²SCAN+rVV10 single point of a slab in our DFT code, 3 runs (84 to 184 atoms): 51 to 467 s each on 16 vCPUs (Intel Xeon)."]}